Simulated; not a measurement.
{"formula": "TeS", "space_group": "P1", "property": "Seebeck coefficient against doping and temperature", "of": {"carriers": "electrons"}, "method": {"name": "Boltzmann equation at a constant relaxation time, on HSE06's bands with spin–orbit coupling, as our own script fitted them to its levels and r²SCAN's", "program": "The DFT code and BoltzTraP2 26.3.1", "known_error": "In our tests on 16 doped crystals with gaps under 1 eV in r²SCAN, it missed 66 measured coefficients by 20 μV/K in the median, and nine in ten by under 70. Our checks add no k-points between the lines that a note describes, so a value can occasionally be off by several times what they show, above all where many bands cross near an edge, as in a supercell."}, "notes": ["Each mass is that of one parabolic band with as many electrons and the same conductivity or Seebeck coefficient.", "The values without an axis are for grains of all orientations side by side. In so low a symmetry the axes are the conductivity's principal ones, which are found anew at each doping and temperature.", "While one sign of carrier conducts, the coefficient depends on how the relaxation time changes with energy, and not on its length. The second set of values has scattering in proportion to the density of states, which in doped crystals missed measurements by more, nearly always falling short, and sometimes had the wrong sign.", "Doping only moves the Fermi level in the static crystal's bands, which is crude at 10²¹ per cm³. Phonon drag and polarons are left out, and whether the crystal can be so doped or so heated isn't calculated.", "The remaining notes are on the crystal's structure and ground state.", "Without spin–orbit coupling, a narrow gap in r²SCAN+rVV10 of a compound of Sb, Te, Hg or Tl can be too wide as well as too narrow.", "With spin–orbit coupling a gap in r²SCAN+rVV10 is usually too narrow, so it needn't be nearer the real one than the gap without."], "structure": {"cell": {"a": 4.274, "b": 4.384, "c": 10.332, "alpha": 89.4, "beta": 89.12, "gamma": 62.41}, "sites": [["Te", "1a", 0, 0, 0], ["Te", "1a", 0.0013, 1.0016, 0.524], ["Te", "1a", 0.7335, 0.7283, 0.3352], ["S", "1a", 0.5356, 0.1928, 0.1678], ["S", "1a", 0.5262, 0.2045, 0.6948], ["S", "1a", 0.725, 0.8136, 0.8319]], "relaxed_in": "r²SCAN+rVV10", "starting_structure": "a guess, made by putting other elements into another crystal's structure, and relaxing or resizing it with learned potentials"}, "values": {"net_doping_per_cm3": [1e+18, 1e+19, 1e+20, 1e+21], "seebeck_coefficient_microvolt_per_K": {"300 K": [-442, -250, -90, -49], "600 K": [-546, -350, -174, -95], "900 K": [-627, -432, -250, -133]}, "seebeck_coefficient_with_scattering_by_density_of_states_microvolt_per_K": {"300 K": [-391, -201, -45, 2], "600 K": [-475, -279, -98, -6], "900 K": [-531, -335, -147, -24]}, "seebeck_coefficient_by_axis_microvolt_per_K": {"best conducting": {"300 K": [-444, -251, -91, -36], "600 K": [-541, -345, -166, -76], "900 K": [-611, -416, -230, -116]}, "second": {"300 K": [-439, -246, -89, -49], "600 K": [-541, -345, -169, -102], "900 K": [-616, -421, -237, -158]}, "third": {"300 K": [-446, -254, -90, -67], "600 K": [-570, -375, -210, -112], "900 K": [-684, -494, -314, -127]}}, "conductivity_over_relaxation_time_1e18_per_ohm_m_s": {"300 K": [0.041, 0.4, 3.7, 24], "600 K": [0.036, 0.36, 3.3, 24], "900 K": [0.031, 0.31, 2.9, 23]}, "conductivity_over_relaxation_time_by_axis_1e18_per_ohm_m_s": {"best conducting": {"300 K": [0.06, 0.6, 5.5, 30], "600 K": [0.053, 0.53, 4.8, 29], "900 K": [0.044, 0.43, 4.0, 27]}, "second": {"300 K": [0.044, 0.43, 3.8, 23], "600 K": [0.038, 0.37, 3.4, 23], "900 K": [0.031, 0.31, 2.9, 22]}, "third": {"300 K": [0.018, 0.18, 1.7, 20], "600 K": [0.017, 0.17, 1.6, 20], "900 K": [0.018, 0.18, 1.8, 20]}}, "undoped_seebeck_coefficient_microvolt_per_K": {"600 K": 428, "900 K": 309}, "undoped_seebeck_coefficient_with_scattering_by_density_of_states_microvolt_per_K": {"600 K": null, "900 K": 24}, "undoped_seebeck_coefficient_by_axis_microvolt_per_K": {"best conducting": {"600 K": 824, "900 K": 596}, "second": {"600 K": 127, "900 K": 107}, "third": {"600 K": -194, "900 K": -50}}, "undoped_conductivity_over_relaxation_time_1e18_per_ohm_m_s": {"600 K": 1.5e-05, "900 K": 0.0021}, "undoped_conductivity_over_relaxation_time_by_axis_1e18_per_ohm_m_s": {"best conducting": {"600 K": 2.3e-05, "900 K": 0.0031}, "second": {"600 K": 1.2e-05, "900 K": 0.002}, "third": {"600 K": 8.6e-06, "900 K": 0.0014}}, "undoped_carriers_of_each_sign_per_cm3": {"600 K": 140000000000000.0, "900 K": 2.5e+16}, "fermi_level_above_the_conduction_band_bottom_eV": {"300 K": [-0.07, 0.0, 0.1, 0.34], "600 K": [-0.2, -0.07, 0.07, 0.32], "900 K": [-0.36, -0.18, 0.02, 0.29]}, "conductivity_mass_in_electron_masses": {"300 K": [0.69, 0.7, 0.77, 1.2], "600 K": [0.79, 0.79, 0.86, 1.2], "900 K": [0.91, 0.92, 0.97, 1.2]}, "seebeck_mass_in_electron_masses": {"300 K": [0.67, 0.68, 0.69, 1.6], "600 K": [0.75, 0.75, 0.82, 1.7], "900 K": [0.95, 0.96, 1.0, 1.7]}, "highest_power_factor_over_relaxation_time_1e10_W_per_m_K2_s": {"300 K": 5.8, "600 K": 21, "900 K": 40}, "doping_at_that_power_factor_per_cm3": {"300 K": 1e+21, "600 K": 1e+21, "900 K": 1e+21}, "seebeck_coefficient_at_that_power_factor_microvolt_per_K": {"300 K": -49, "600 K": -95, "900 K": -133}, "with_a_coefficient_of_at_least_100_microvolt_per_K": {"highest_power_factor_over_relaxation_time_1e10_W_per_m_K2_s": {"300 K": 3.3, "600 K": 19}, "doping_at_that_power_factor_per_cm3": {"300 K": 4e+19, "600 K": 7e+20}, "seebeck_coefficient_at_that_power_factor_microvolt_per_K": {"300 K": -143, "600 K": -101}}, "gap_of_these_bands_eV": 1.33}, "ground_state": {"method": "r²SCAN+rVV10", "program": "dft", "energy_above_hull_meV_per_atom": 38, "magnetic_order": "none"}, "notes_on_the_results": {"notes": ["The bands are r²SCAN's, corrected by a fit to HSE06's own levels at 58 k-points. Near the edges the fit misses a point that is left out of it by about 6 meV, on average.", "The bands have a gap of 1.33 eV.", "Within 0.3 eV of their bottom, the conduction bands have minima at a point near k = (0.02, 0.02, −0.11) (2 valleys, in one spin–orbit branch), at a point near k = (0.33, −0.32, 0) (2 valleys, in one spin–orbit branch, 0.19 eV higher) and at a point near k = (0.34, −0.32, 0) (2 valleys, in one spin–orbit branch, 0.22 eV higher). Here k is in the reciprocal axes of the conventional cell. Valleys with a barrier of under 15 meV between them count as one. Where the coupling parts the spins, a valley that is named for a point may lie beside it. Where two bands cross, the interpolation can make the crossing look like a valley.", "The sums count the calculated bands' states within 1.2 eV of the band edges, with BoltzTraP2's limit on the Fermi function's argument (fd._FD_XMAX) set to 60. For the second set, our script finds the mean squared velocity at each energy in bins of 0.005 meV, on up to eight randomly shifted k-meshes.", "BoltzTraP2 interpolated the bands from 4,756 k-points that symmetry leaves distinct, and misses further points near the edges by about 2 meV. The crystal's lattice planes lie up to 10.3 Å apart, so each k-point near a band edge was put on a line of 16 across the zone, at right angles to those planes. As a check, the sums were repeated with lines of half as many, and with a Fourier series that is smoother from one line to the next, each time with other random shifts. That changes the given tables of Seebeck coefficients and conductivities by 3% or less, with a coefficient's size taken as at least 86 μV/K and at most 500. Any that it changes by over 5%, or doesn't give, is null, as is an axis's coefficient wherever its conductivity is. So is any mass or power factor that rests on one, or itself changes by over 10%, or whose best doping isn't settled.", "The undoped values hang on the gap, and the coefficient above all on the assumption that electrons and holes have the same relaxation time. At 600 and 900 K they hold only for a perfect crystal, since a real one's defects can outnumber so few carriers. At 300 K so few carriers cross the gap that they aren't given.", "The highest power factor is sought among the dopings of 10¹⁷ to 10²¹ per cm³ that give the coefficient the carriers' own sign, and leave the Fermi level within 0.5 eV of the gap. At 300, 600 and 900 K it is still rising at one of those limits. At 300 and 600 K its coefficient is under 100 μV/K in size, so the carriers' own conduction of heat would leave a poor thermoelectric."]}, "run_times": {"this_property": ["r²SCAN single point, 2 runs (6 atoms): 5 s (50 k-points) and 14 s (252 k-points) on 4 vCPUs (AMD EPYC).", "r²SCAN single point with band energies, 5 runs (6 atoms, 50 k-points): from 7 s (bands at 15 k-points) to 16 s (bands at 171 k-points) on 4 vCPUs (AMD EPYC), summing to 46 s.", "r²SCAN+SOC single point with band energies, 7 runs (6 atoms, 50 k-points): from 9 s (bands at 20 k-points) to 28 s (bands at 135 k-points) on 16 vCPUs (AMD EPYC), summing to 2.4 min.", "Gaussian-process model of a hybrid's correction to the bands, 3 runs: 3 s each on 4 vCPUs (AMD EPYC), summing to 9 s.", "HSE06+SOC single point with band energies, 2 runs (6 atoms, 50 k-points, light settings): 1.7 min (bands at 14 k-points) and 2.4 min (bands at 18 k-points) on 16 vCPUs (AMD EPYC).", "r²SCAN+SOC single point with band energies, 22 runs (6 atoms, 50 k-points): from 23 s (bands at 187 k-points) to 2.4 min (bands at 186 k-points) on 16 vCPUs (Intel Xeon), summing to 28 min.", "BoltzTraP2, band interpolation and Boltzmann transport, 2 runs (6 atoms, 14 bands, 4,756 irreducible k-points): 4.5 to 5.7 min each on 16 vCPUs.", "BoltzTraP2, band interpolation and Boltzmann transport (6 atoms, 14 bands, 2,380 irreducible k-points): 96 s on 4 vCPUs (AMD EPYC).", "BoltzTraP2, band interpolation and search for valleys (6 atoms, 14 bands, 658 irreducible k-points): 10 s on 4 vCPUs (AMD EPYC).", "Together these used 12 vCPU-hours."]}}